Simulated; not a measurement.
{"material": "amorphous Mg₅₆Si₃₈Al₆ oxide", "family": "silicate, aluminate and oxynitride glasses", "design": {"Al": 6, "Mg": 56, "Sr": 0, "La": 0, "Y": 0, "Sc": 0, "Ta": 0, "Ti": 0, "nitrogen": 0}, "nominal_atomic_percent": {"Mg": 23.24, "Si": 15.77, "Al": 2.49, "O": 58.51}, "method": "One small cell of this glass, which a learned potential quenched from the melt. r²SCAN in the DFT code relaxed the atoms without spin, in a cell whose volume the potential had set, and HSE06 was run on the result. A gap lies between a cell's highest filled and lowest empty levels at Γ, so tail and defect states count. The formation energy is from the elements' crystals and O₂ and N₂ molecules, with no correction. The quench is many orders of magnitude faster than any real melt's, and the glass has no hydrogen or pores, so a deposited film may be denser or lighter. This composition may crystallise or unmix when it is really melted.", "check_against_measurements": "None of these values has been checked against measurements.", "atoms_in_the_cell": {"Al": 2, "Mg": 19, "O": 48, "Si": 13}, "shows_crystalline_order": false, "formation_energy_ev_per_atom": -2.928, "r2scan_gap_ev": 4.077, "hse06_gap_ev": 5.167, "relaxation": {"converged": true, "steps": 5, "energy_change_ev": -0.06, "largest_force_left_ev_per_angstrom": 0.043}, "structure_from_the_learned_potential": {"cubic_cell_side_angstrom": 10.012, "positions_angstrom": {"Al": [[3.545, 3.588, 5.326], [4.152, 0.735, 6.288]], "Mg": [[9.495, 4.437, 3.252], [2.78, 6.755, 6.857], [3.68, 7.029, 1.513], [2.351, 3.452, 2.069], [4.634, 5.167, 3.394], [9.407, 5.455, 6.182], [9.02, 9.618, 6.152], [1.527, 4.455, 8.464], [3.786, 9.028, 9.136], [6.647, 0.999, 0.675], [6.486, 7.425, 6.306], [5.779, 2.889, 7.931], [4.914, 1.778, 3.308], [6.259, 7.697, 0.735], [1.064, 0.528, 8.16], [9.239, 9.45, 2.847], [8.138, 1.891, 3.594], [8.753, 2.568, 7.961], [7.299, 6.591, 3.208]], "O": [[9.939, 1.329, 6.652], [0.437, 3.046, 1.911], [0.209, 7.196, 0.001], [8.472, 1.303, 1.686], [5.055, 2.211, 9.848], [8.436, 4.217, 8.955], [2.799, 0.871, 9.071], [2.576, 3.418, 0.037], [0.716, 6.276, 7.548], [4.933, 9.979, 7.653], [5.998, 0.201, 2.519], [0.431, 5.754, 4.382], [8.85, 5.677, 1.937], [4.323, 2.476, 6.525], [6.464, 8.023, 4.387], [6.554, 2.902, 3.831], [2.327, 7.614, 4.935], [7.815, 5.121, 4.511], [6.294, 9.324, 9.673], [2.648, 9.836, 3.492], [2.023, 2.606, 5.321], [9.947, 8.911, 7.869], [5.906, 4.983, 8.607], [2.571, 9.943, 6.11], [3.761, 3.373, 3.488], [8.249, 8.089, 1.767], [3.091, 8.847, 1.116], [0.002, 1.737, 9.48], [5.514, 6.495, 2.258], [0.321, 9.265, 4.577], [5.168, 0.387, 4.865], [0.81, 0.358, 1.664], [5.277, 4.694, 5.197], [7.22, 3.307, 6.482], [7.294, 9.094, 7.022], [2.81, 5.252, 5.399], [2.691, 5.895, 2.821], [7.642, 6.599, 9.778], [3.272, 5.274, 8.208], [9.533, 2.86, 4.501], [3.233, 1.464, 1.59], [7.806, 6.187, 7.158], [4.6, 7.041, 9.784], [0.298, 3.78, 6.942], [2.277, 8.049, 8.417], [7.152, 1.381, 8.432], [4.802, 7.046, 7.196], [7.907, 0.107, 4.307]], "Si": [[1.909, 9.224, 4.82], [1.982, 6.109, 4.295], [0.711, 7.633, 8.471], [2.429, 0.045, 1.911], [6.751, 3.976, 5.085], [8.878, 6.849, 0.861], [6.353, 9.608, 4.026], [9.945, 1.741, 1.067], [0.497, 2.621, 5.78], [6.501, 9.915, 8.15], [7.529, 5.442, 8.562], [3.452, 2.049, 9.969], [4.636, 6.058, 8.48]]}}, "structure_relaxed_by_dft": {"cubic_cell_side_angstrom": 10.012, "positions_angstrom": {"Al": [[3.555, 3.59, 5.328], [4.152, 0.734, 6.289]], "Mg": [[9.489, 4.454, 3.263], [2.795, 6.748, 6.858], [3.696, 7.049, 1.534], [2.349, 3.416, 2.088], [4.65, 5.177, 3.393], [9.41, 5.448, 6.194], [9.016, 9.637, 6.146], [1.527, 4.452, 8.434], [3.784, 9.03, 9.128], [6.647, 0.989, 0.656], [6.488, 7.419, 6.31], [5.782, 2.898, 7.925], [4.923, 1.79, 3.3], [6.27, 7.683, 0.72], [1.037, 0.533, 8.175], [9.23, 9.462, 2.839], [8.135, 1.899, 3.618], [8.743, 2.572, 7.963], [7.311, 6.589, 3.193]], "O": [[9.942, 1.331, 6.642], [0.433, 3.042, 1.919], [0.214, 7.201, 9.998], [8.471, 1.297, 1.706], [5.041, 2.203, 9.861], [8.425, 4.207, 8.974], [2.782, 0.88, 9.076], [2.563, 3.409, 0.052], [0.73, 6.278, 7.536], [4.926, 9.985, 7.663], [5.991, 0.202, 2.515], [0.439, 5.768, 4.389], [8.871, 5.672, 1.92], [4.325, 2.475, 6.532], [6.472, 8.024, 4.384], [6.551, 2.91, 3.826], [2.33, 7.61, 4.955], [7.805, 5.128, 4.514], [6.28, 9.314, 9.667], [2.647, 9.809, 3.483], [2.022, 2.617, 5.316], [9.951, 8.901, 7.847], [5.907, 4.983, 8.605], [2.573, 9.942, 6.095], [3.767, 3.384, 3.479], [8.254, 8.077, 1.766], [3.082, 8.856, 1.098], [10.0, 1.732, 9.488], [5.531, 6.503, 2.248], [0.32, 9.244, 4.574], [5.178, 0.398, 4.863], [0.813, 0.359, 1.666], [5.266, 4.683, 5.198], [7.21, 3.314, 6.485], [7.288, 9.102, 7.014], [2.802, 5.242, 5.412], [2.709, 5.909, 2.841], [7.651, 6.604, 9.768], [3.273, 5.265, 8.199], [9.523, 2.879, 4.512], [3.229, 1.473, 1.603], [7.806, 6.174, 7.156], [4.594, 7.036, 9.784], [0.286, 3.772, 6.945], [2.289, 8.046, 8.402], [7.142, 1.38, 8.455], [4.81, 7.035, 7.199], [7.904, 0.115, 4.305]], "Si": [[1.912, 9.215, 4.815], [1.994, 6.105, 4.308], [0.726, 7.634, 8.448], [2.43, 0.053, 1.904], [6.739, 3.982, 5.091], [8.888, 6.846, 0.848], [6.353, 9.609, 4.023], [9.934, 1.746, 1.076], [0.5, 2.625, 5.78], [6.497, 9.918, 8.15], [7.53, 5.433, 8.567], [3.441, 2.047, 9.977], [4.637, 6.05, 8.48]]}}, "run_times": ["a learned potential's quench at 7 K/ps in LAMMPS, 4 melts to a run, 4 runs (400 atoms): 3,497 to 3,622 s each on 4 vCPUs (Intel Xeon).", "a learned potential's quench of 6 small cells in LAMMPS (82 atoms): 216 s on 4 vCPUs (Intel Xeon).", "r²SCAN relaxation, 6 runs (82 atoms): 10 to 31 s each on 16 vCPUs (AMD EPYC, Intel Xeon).", "r²SCAN single point, 6 runs (82 atoms): 5 to 11 s each on 16 vCPUs (AMD EPYC, Intel Xeon).", "HSE06 single point, 6 runs (82 atoms): 15 to 25 s each on 16 vCPUs (AMD EPYC, Intel Xeon)."]}